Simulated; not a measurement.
{"formula": "Ca2GdRuO6", "space_group": "Pc", "property": "magnetic ordering temperature, exchange couplings and magnons", "method": {"name": "r²SCAN fit to collinear orders' energies, with a classical Monte Carlo", "program": "The DFT code and UppASD 6.0.2", "known_error": "On insulators in our tests, it came within a quarter of the measured ordering temperature for 8 of 17, and was mostly too high."}, "notes": ["These values belong to the calculated collinear order, which may well not be the real one, and another order would have others.", "The couplings are from the energies of collinear orders, with the relaxed crystal held. 24 runs were made, in cells of up to 40 atoms. The k-meshes have 24 to 36 points.", "The model leaves out anisotropy, which can hold a collinear order against a small gain.", "The Curie–Weiss temperature is much rougher than an ordering temperature, and can have the wrong sign where couplings compete.", "A coupling's neighbours are the number of such pairs that an atom of its first site has, on average.", "The remaining notes are on the crystal's structure and ground state.", "r²SCAN can choose the wrong magnetic order, or give one to a crystal that really has none."], "caution": "Some of these results are doubtful; see the notes after them.", "structure": {"cell": {"a": 5.499, "b": 5.825, "c": 9.692, "beta": 124.65}, "sites": [["Ca", "2a", 0, 0.1897, 0], ["Ca", "2a", 0.2644, 0.2433, 0.7463], ["Gd", "2a", 0.5293, 0.3159, 0.491], ["Ru", "2a", 0.7631, 0.2492, 0.2456], ["O", "2a", 0.1201, 0.1943, 0.4735], ["O", "2a", 0.4191, 0.3079, 0.0183], ["O", "2a", 0.5279, 0.0779, 0.3029], ["O", "2a", 0.6606, 0.4743, 0.819], ["O", "2a", 0.8517, 0.0364, 0.6727], ["O", "2a", 0.9957, 0.4322, 0.1932]], "relaxed_in": "r²SCAN", "starting_structure": "a guess, made by putting other elements into another crystal's structure, and relaxing or resizing it with learned potentials"}, "values": {"neel_temperature_K": null, "mean_field_temperature_K": null, "curie_weiss_temperature_K": -14, "model_keeps_the_order": false, "magnon_bandwidth_meV": null, "mean_spins_with_what_they_induce_μB": {"Gd": 7.0, "Ru": 3.0}, "chief_couplings": [{"pair": "Gd–Ru", "distance_Å": 3.25, "neighbours": 1, "spins": "opposed", "J_meV": -0.46}, {"pair": "Gd–Ru", "distance_Å": 3.31, "neighbours": 1, "spins": "parallel", "J_meV": -0.55}, {"pair": "Gd–Ru", "distance_Å": 3.49, "neighbours": 1, "spins": "parallel", "J_meV": 1.51}, {"pair": "Gd–Ru", "distance_Å": 3.87, "neighbours": 1, "spins": "opposed", "J_meV": -0.72}, {"pair": "Ru–Ru", "distance_Å": 5.5, "neighbours": 2, "spins": "parallel", "J_meV": -1.49}, {"pair": "Ru–Ru", "distance_Å": 5.65, "neighbours": 2, "spins": "opposed", "J_meV": -2.89}, {"pair": "Ru–Ru", "distance_Å": 5.65, "neighbours": 2, "spins": "opposed", "J_meV": -2.19}, {"pair": "Ru–Ru", "distance_Å": 5.65, "neighbours": 2, "spins": "opposed", "J_meV": -1.52}, {"pair": "Ru–Ru", "distance_Å": 5.65, "neighbours": 2, "spins": "opposed", "J_meV": -1.05}, {"pair": "Ru–Ru", "distance_Å": 5.83, "neighbours": 2, "spins": "parallel", "J_meV": -2.4}]}, "ground_state": {"method": "r²SCAN", "program": "dft", "energy_above_hull_meV_per_atom": 0, "magnetic_order": "antiferromagnetic"}, "notes_on_the_results": {"notes": ["They are fitted to E = −Σ J e·e over pairs of unit vectors, so a positive J favours parallel spins. There are 16 couplings, out to 6.1 Å, which take in those of longer bonds. Of the couplings, 6 are too small to tell from none, and taken as none. The fit misses the energies by 0.18 meV per spin, where those energies span 9.5 meV per spin. So large a misfit could hide weak couplings that matter, so the results are rough.", "All of one atom's couplings add up to: Gd +2.13, Ru +9.65 meV. In such a sum each counts as positive where it favours this order. In the model, parallel spins lie 8.8 meV per spin above this order, with the structure held.", "Cooled in UppASD, the model ends in another collinear order, 0.49 meV per spin below this order. That gain is 14.2% of the cooled state's energy. In that state the Ru–Ru pairs at 5.65 Å that are opposed in this order have a mean cosine of 0.00, and the Ru–Ru pairs at 5.83 Å that are parallel in this order have a mean cosine of −1.00.", "In a classical Monte Carlo (UppASD) the cooled state orders at 22 K, against 40 K in mean field. Since that state isn't the collinear order that was calculated, neither of its temperatures is given as a value.", "With the same couplings, quantum spins that all had one S would have mean-field and Curie–Weiss temperatures (S + 1)/S times as large as these classical ones. But the model's moments differ in size, and if the real spins do too, no such factor holds.", "The remaining notes are on the crystal's structure and ground state.", "Without a U, the gap in r²SCAN of a compound with moments on an open d shell can be several times too narrow.", "The ground state leaves out spin–orbit coupling, which is strong on Ru, and can change or remove the moments, and with them the order and any gap."]}, "run_times": {"this_property": ["r²SCAN single point, 22 runs (spin-polarised): from 14 s (20 atoms, 36 k-points) to 90 s (40 atoms, 3×3×3 k-mesh) on 16 vCPUs, summing to 13 min.", "r²SCAN single point, 2 runs (20 atoms, 36 k-points, spin-polarised): 53 to 59 s each on 4 vCPUs (Intel Xeon).", "UppASD, classical Heisenberg Monte Carlo temperature scan with the model's ground state (4 spins and 20 couplings per cell, supercells of some thousands of spins): 32 s on 16 vCPUs (Intel Xeon).", "Together these used 3.7 vCPU-hours."]}}